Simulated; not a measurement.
{"series": "The size of Ti on a site of Al in crystals with a gap, at the charge -1", "what_changes": "the host", "about": "These values are gathered from the members' own records, and the series may have further members that aren't given here. A pair of members is compared in the methods that have both. The methods disagree on it if two put it in opposite orders, each by more than any stated margin, and it's otherwise too close to tell if one is within that margin. Signs are counted likewise. A percentage is null where the mean size is within the margin. Agreement between methods doesn't show that they're right.", "quantities": [{"quantity": "the relaxation volume with the Fermi level tied to the valence band's edge, in Å³", "methods_and_checks": ["Plane-wave PAW DFT, from supercells' stresses, with each method on its own lattice. Against measurements, and as a share of their mean size, HSE06 missed the volumes of 12 dopants in Si, Ge, GaAs and diamond by 20% on average, the pressure shifts of 16 levels in Si, Ge, GaAs and InP by 19%, and the traceless dipoles of 6 defects in Si and diamond by 26%, with every clear sign right. Most of those levels' shifts are largely the band's own. No other host was checked, and so no oxide or nitride."], "members": [{"member": "wurtzite AlN", "HSE06": 7.4, "DD-r²SCAN": 7.8, "r²SCAN": 7.0}, {"member": "zinc-blende AlAs", "HSE06": 9.4, "DD-r²SCAN": 9.4, "r²SCAN": 8.3}], "agreement": {"margin": 0.7, "all methods": {"on_each_member's_sign": {"agree": 2, "disagree": 0}, "on_each_pair's_order": {"agree": 1, "disagree": 0}}, "DD-r²SCAN against HSE06": {"on_each_member's_sign": {"agree": 2, "disagree": 0}, "on_each_pair's_order": {"agree": 1, "disagree": 0}, "mean_difference": 0.2, "mean_absolute_difference_as_percent_of_the_mean_size": 2.4, "mean_absolute_difference_in_changes_between_members_as_percent_of_their_mean_size": 20.0}, "r²SCAN against HSE06": {"on_each_member's_sign": {"agree": 2, "disagree": 0}, "on_each_pair's_order": {"agree": 1, "disagree": 0}, "mean_difference": -0.75, "mean_absolute_difference_as_percent_of_the_mean_size": 8.9, "mean_absolute_difference_in_changes_between_members_as_percent_of_their_mean_size": 35.0}}}]}